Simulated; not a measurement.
{"material": "amorphous Ge₃₇Ga₁₃S₃₇.₅Te₁₂.₅", "family": "chalcogenide glasses", "design": {"Ge": 37, "As": 0, "Sb": 0, "Si": 0, "Ga": 13, "chalcogens": {"S": 75, "Te": 25}}, "nominal_atomic_percent": {"Ge": 37, "Ga": 13, "S": 37.5, "Te": 12.5}, "method": "One small cell of this glass, which a learned potential quenched from the melt. r²SCAN-D3 in the DFT code relaxed the atoms without spin, in a cell whose volume the potential had set, and HSE06 was run on the result. A gap lies between a cell's highest filled and lowest empty levels at Γ. The gap without tail states leaves about four orbitals per hundred atoms out of each band. The formation energy is from the elements' crystals, with no correction. The quench is many orders of magnitude faster than any real melt's, and the glass has no hydrogen or pores, so a deposited film may be denser or lighter. This composition may crystallise or unmix when it is really melted. In tests r²SCAN-D3 lowered the potential's resting cells by 20 to 75 meV/atom, so the potential's structures are approximate.", "check_against_measurements": "None of these values has been checked against measurements.", "atoms_in_the_cell": {"Ga": 10, "Ge": 29, "S": 29, "Te": 10}, "shows_crystalline_order": false, "formation_energy_ev_per_atom": -0.226, "r2scan_gap_ev": 0.569, "r2scan_gap_without_tail_states_ev": 1.457, "hse06_gap_ev": 0.795, "hse06_gap_without_tail_states_ev": 1.836, "relaxation": {"converged": true, "steps": 10, "energy_change_ev": -1.893, "largest_force_left_ev_per_angstrom": 0.049}, "structure_from_the_learned_potential": {"cubic_cell_side_angstrom": 12.636, "positions_angstrom": {"Ga": [[8.439, 11.764, 9.544], [6.326, 1.498, 11.7], [10.391, 11.552, 1.069], [0.431, 3.499, 4.249], [12.227, 4.89, 1.172], [4.077, 7.922, 8.093], [6.394, 6.781, 1.64], [11.786, 12.586, 6.489], [2.834, 4.589, 7.806], [5.045, 0.993, 8.383]], "Ge": [[2.62, 10.391, 5.103], [2.237, 10.577, 9.115], [1.892, 1.394, 0.769], [5.971, 11.296, 1.767], [7.694, 2.991, 3.566], [9.787, 2.407, 12.158], [2.463, 7.075, 4.915], [0.894, 10.22, 12.375], [5.253, 7.331, 4.923], [7.58, 7.034, 7.602], [9.763, 8.832, 11.17], [4.434, 9.046, 12.272], [8.843, 4.637, 5.159], [8.983, 10.977, 4.471], [0.268, 5.717, 5.221], [3.114, 5.435, 0.665], [12.12, 9.61, 10.376], [6.384, 1.228, 4.81], [11.154, 5.828, 9.819], [2.125, 1.197, 7.34], [2.442, 2.496, 5.17], [5.539, 3.214, 2.09], [11.385, 3.144, 7.676], [9.789, 7.25, 2.388], [12.257, 9.376, 3.608], [4.24, 1.753, 3.687], [9.457, 2.255, 2.025], [2.077, 8.034, 0.215], [10.505, 6.489, 4.763]], "S": [[10.114, 0.267, 2.876], [9.353, 6.617, 11.037], [5.86, 8.646, 6.795], [6.516, 1.872, 6.95], [6.156, 12.507, 10.091], [6.989, 0.63, 1.053], [3.686, 4.299, 5.752], [12.547, 10.947, 1.67], [1.955, 8.76, 3.349], [3.623, 12.068, 7.436], [2.222, 8.471, 6.789], [0.353, 11.092, 5.167], [8.181, 9.523, 9.745], [11.549, 2.105, 5.531], [6.333, 8.408, 3.218], [11.175, 3.659, 2.759], [11.716, 7.083, 1.209], [4.707, 5.374, 2.512], [0.278, 0.382, 8.4], [9.308, 4.19, 7.329], [6.859, 5.687, 5.728], [5.738, 7.185, 12.127], [3.216, 2.479, 8.918], [4.224, 9.436, 9.818], [4.024, 5.949, 9.109], [1.586, 4.493, 2.159], [8.365, 5.626, 1.71], [0.53, 5.038, 7.404], [6.676, 11.642, 4.231]], "Te": [[7.827, 3.399, 10.84], [0.88, 7.309, 10.453], [3.344, 12.294, 2.46], [12.031, 3.685, 11.484], [10.4, 12.6, 11.255], [8.774, 9.513, 1.029], [4.047, 2.827, 12.335], [9.24, 12.272, 6.952], [9.766, 8.298, 6.459], [2.489, 12.122, 11.514]]}}, "structure_relaxed_by_dft": {"cubic_cell_side_angstrom": 12.636, "positions_angstrom": {"Ga": [[8.461, 11.692, 9.751], [6.377, 1.374, 11.749], [10.448, 11.616, 1.107], [0.083, 3.326, 4.463], [12.321, 4.932, 1.176], [3.89, 7.92, 8.084], [6.405, 6.871, 1.572], [11.894, 0.0, 6.623], [2.92, 4.492, 7.647], [5.267, 1.047, 8.178]], "Ge": [[2.679, 10.273, 5.173], [2.396, 10.725, 9.068], [1.995, 1.258, 0.66], [5.842, 10.891, 1.392], [7.582, 3.014, 3.46], [9.751, 2.48, 12.169], [2.247, 7.032, 4.939], [0.82, 10.036, 12.425], [5.04, 7.118, 4.747], [7.153, 7.041, 7.524], [9.844, 8.814, 11.256], [4.569, 9.13, 12.13], [8.731, 4.774, 5.078], [9.001, 10.92, 5.01], [0.146, 5.631, 5.351], [3.176, 5.57, 0.582], [12.053, 9.721, 10.357], [6.553, 1.054, 4.746], [11.2, 5.928, 9.855], [2.303, 1.189, 7.21], [2.354, 2.39, 4.945], [5.371, 3.162, 2.157], [11.072, 3.088, 7.832], [9.954, 7.281, 2.434], [12.258, 9.752, 3.601], [4.31, 1.505, 3.731], [9.461, 2.268, 2.024], [2.304, 8.06, 0.137], [10.388, 6.674, 4.871]], "S": [[10.141, 0.332, 2.866], [9.46, 6.638, 11.134], [5.508, 8.592, 6.566], [6.624, 2.041, 6.767], [6.24, 12.571, 9.946], [7.148, 0.151, 0.806], [3.583, 4.191, 5.529], [0.026, 11.187, 1.629], [1.807, 8.812, 3.407], [3.772, 12.06, 7.414], [1.974, 8.474, 6.862], [0.519, 11.495, 5.064], [7.992, 9.584, 10.215], [11.206, 2.047, 5.676], [5.949, 8.443, 3.162], [11.151, 3.702, 2.726], [11.862, 7.142, 1.258], [4.783, 5.365, 2.417], [0.535, 0.531, 8.381], [9.423, 4.55, 7.278], [6.657, 5.606, 5.669], [5.922, 7.265, 12.061], [3.369, 2.442, 8.803], [4.405, 9.507, 9.693], [4.079, 5.874, 8.935], [1.71, 4.474, 2.004], [8.399, 5.771, 1.788], [0.553, 4.787, 7.519], [6.75, 11.45, 4.763]], "Te": [[7.742, 3.478, 11.006], [0.941, 7.444, 10.4], [3.471, 12.144, 2.321], [11.98, 3.711, 11.5], [10.509, 0.032, 11.295], [8.936, 9.462, 1.204], [4.125, 2.638, 12.325], [9.378, 12.392, 7.35], [9.384, 8.469, 6.501], [2.593, 11.882, 11.557]]}}, "run_times": ["a learned potential's quench at 0.5 K/ps in LAMMPS, 4 melts to a run, 4 runs (400 atoms): 5,882 to 5,922 s each on 4 vCPUs (Intel Xeon).", "a learned potential's quench of 6 small cells in LAMMPS (80 atoms): 228 s on 4 vCPUs (Intel Xeon).", "r²SCAN-D3 relaxation, 6 runs (78 to 83 atoms): 117 to 250 s each on 16 vCPUs (AMD EPYC, Intel Xeon).", "r²SCAN-D3 single point, 6 runs (78 to 83 atoms): 11 to 14 s each on 16 vCPUs (AMD EPYC).", "HSE06 single point, 6 runs (78 to 83 atoms): 21 to 36 s each on 16 vCPUs (AMD EPYC)."]}